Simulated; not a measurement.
{"series": "Thermal ALD from Ru(tmm)(CO)3 and AlCl3 and then H2", "what_changes": "the film or its face", "about": "These values are gathered from the members' own records, and the series may have further members that aren't given here. A pair of members is compared in the methods that have both. The methods disagree on it if two put it in opposite orders, each by more than any stated margin, and it's otherwise too close to tell if one is within that margin. Signs are counted likewise. A percentage is null where the mean size is within the margin. Agreement between methods doesn't show that they're right.", "quantities": [{"quantity": "the lowest temperature at which one dose of the precursor by itself leaves a C atom a nm² in broken ligands, in K", "methods_and_checks": ["Our own mean-field simulations of thermal ALD on one face of the film, every 25 °C from 50 to 650 °C, with rate constants from plane-wave DFT: rev-vdW-DF2's structures and vibrations, and each functional's single points. Doses are 10 Pa of the precursor for 2 s and 100 Pa of each co-reactant for 10 s. optB88-vdW is close kin to rev-vdW-DF2, and RPBE has no dispersion, which can give a molecule a false barrier to landing. The model has only the film's own surface and buries free carbon only where a quantity says so, so it can miss the decomposition that ends a real window. It assumes that by-products never return, so that an uphill cycle can run, that a dose of Si or B limits itself, and that just one layer of a compound film can react in a cycle, and mixes freely. It also assumes that H and a co-reactant's own species don't crowd the precursor's, though in DFT's layers they do. Many windows rest on that, so a note gives rev-vdW-DF2's value with shared crowding where it differs. Each cycle has its own list of steps, whose choice can change a carbon-bearing precursor's growth hundreds of times, and decide whether there is any. A full layer can jam, since a step's products need their whole size in it, which can give a false lack of growth. Growth can be very sensitive to those sizes: making one residue 7% smaller cut one cycle's a hundredfold, and giving fragments that differ only in H their own sizes, in place of one, moved some onsets by over 200 K, in several functionals alike. Growth counts as the film's where it's near its composition, the precursor doesn't go on depositing with its residues, and no one foreign solid stays favoured, with over one atom a nm² of its foreign elements on the face, through all the doses (in unlimited growth, the precursor's) of the last cycle, or of most of the last ones where they swing. One usually is after some dose, so a real film may be impure. Growth doesn't count as self-limited where a longer dose of the precursor, or of a co-reactant with Al or Zn, was found to raise the deposit steeply, to several layers. All four functionals put every checked deposition from a halide, a carbonyl or RuO4 too far uphill, by about half of its enthalpy's mean size, so a lack of growth, or etching, may be false even where they agree. This model missed our pass mark against published processes (70% of each outcome right, and temperatures within 50 K, better than guessing their median and 75% in order). So did an earlier version, whose cases guided its changes. It ran at its own doses, on flat faces, and is fitted to no case, but wasn't built blind to any. Growth counted, self-limited or not, at any temperature that the paper tried, unless one foreign solid stayed favoured. The figures are rev-vdW-DF2's. Its new cases are too few for a pass. Of 6 processes that grew the metal, it grew it in 3, but all of those are just old cases with one more dose. In 6 that grew an oxide or a nitride, it grew no metal, but nothing else either. For 7 precursors, its temperatures of decomposition were a mean 219 K from the published ones (42% of the absolute temperature; +162 K with its sign), or 120 K (23%; +40 K) if their carbon can become graphite, against 85 K for guessing their median. Many of the published ones are only upper bounds, and one is disputed. On the old cases, which are no test of the changes, it grew the metal in 19 of the 24 that did (RPBE in 4, and rev-vdW-DF2 in 2 if every adsorbate crowds every other), and wrongly in 3 of the 11 that didn't. It was off by 78 K (16%; +58 K) in 18 lowest reported temperatures of growth, against 47 K for guessing, and by 267 K (50%; +255 K) in 8 of decomposition, or 126 K (24%; +37 K) with graphite, against 86 K. Temperatures outside 50 to 650 °C count as those ends, and without graphite 9 of the 15 precursors didn't decompose below 650 °C. Most of the processes that grew the metal burn the ligands of Ru, Rh or Ir, and none confirms the model's growth from a chloride, or of a silicide or an aluminide. The model also missed our pass mark on published processes for Co, Cu, Ni, Pt, W and four nitrides, with no silicide or aluminide among them. They were listed beforehand, but the model was then changed after runs on closely related cycles, and a few weren't calculated. In rev-vdW-DF2 it grew the metal in 13 of 15 that did (7 if every adsorbate crowds every other, and 4 in RPBE), though two of those were only a Cu precursor's own decomposition. The count stayed at 13 until more of nitrogen's steps were added, which made it 14, but that came after these results had been seen, so the gain is no test. It grew the metal in just 2 of 12 more that had been set aside as poorer tests. It grew a conducting nitride in 2 of 10 that did, and only from 450 °C. Of 28 that gave an oxide, another nitride or nothing, it wrongly grew the conductor in 11 (4 with that crowding), and nothing in 14. With O₂ or O₃ as the only co-reactant, all 12 processes of Co, Cu, Ni and W really gave oxides, but it gave the metal in 7. It was off by a mean 122 K (23% of the absolute temperature; +89 K with its sign) in 11 lowest reported temperatures of growth, most of all on the nitrides, against 79 K for guessing their median. In 11 temperatures of decomposition, many only bounds and none on Cu or Ni, it was off by 264 K (51%; +264 K), or 135 K (26%; +84 K) with graphite, against 66 K. Those figures count as 650 °C the 2 that didn't grow below that, and the 7 that didn't decompose (1 with graphite)."], "members": [{"member": "RuAl(100)", "note": "None up to 923 K in RPBE. With shared crowding, 673 K. Any metal from the precursor by itself grows at this compound face's rates, though it would soon cover the face, so such growth may be false. The precursor's carbon has no sink in the model's main runs, so any that stays shuts the face, and limits the growth by assumption. A lack of deposition by the precursor alone, or a window's upper end, is therefore no sign that it's stable. In the other limit, if its carbon can also become graphite with no barrier, which may be too easy, the precursor alone first goes on depositing at 400 °C in rev-vdW-DF2. Only bare C atoms and chains become graphite, so any other fragments can jam the face, and delay that by over 100 K.", "rev-vdW-DF2": 648.0, "r²SCAN+rVV10": 698.0, "optB88-vdW": 648.0}, {"member": "RuAl(110)", "note": "Perhaps lower in rev-vdW-DF2, r²SCAN+rVV10, optB88-vdW and RPBE. The precursor's carbon has no sink in the model's main runs, so any that stays shuts the face, and limits the growth by assumption. A lack of deposition by the precursor alone, or a window's upper end, is therefore no sign that it's stable. In the other limit, if its carbon can also become graphite with no barrier, which may be too easy, the precursor alone first goes on depositing at 150 °C in rev-vdW-DF2. Only bare C atoms and chains become graphite, so any other fragments can jam the face, and delay that by over 100 K.", "rev-vdW-DF2": 323.0, "r²SCAN+rVV10": 323.0, "optB88-vdW": 323.0, "RPBE": 323.0}], "agreement": {"margin": 25.0, "all methods but RPBE": {"on_each_member's_sign": {"agree": 2, "disagree": 0}, "on_each_pair's_order": {"agree": 1, "disagree": 0}}, "all methods": {"on_each_member's_sign": {"agree": 2, "disagree": 0}, "on_each_pair's_order": {"agree": 1, "disagree": 0}}, "r²SCAN+rVV10 against rev-vdW-DF2": {"on_each_member's_sign": {"agree": 2, "disagree": 0}, "on_each_pair's_order": {"agree": 1, "disagree": 0}, "mean_difference": 25.0, "mean_absolute_difference_as_percent_of_the_mean_size": 5.1, "mean_absolute_difference_in_changes_between_members_as_percent_of_their_mean_size": 15.4}, "optB88-vdW against rev-vdW-DF2": {"on_each_member's_sign": {"agree": 2, "disagree": 0}, "on_each_pair's_order": {"agree": 1, "disagree": 0}, "mean_difference": 0.0, "mean_absolute_difference_as_percent_of_the_mean_size": 0.0, "mean_absolute_difference_in_changes_between_members_as_percent_of_their_mean_size": 0.0}}}, {"quantity": "the lowest temperature at which the precursor by itself goes on depositing if its carbon can also become graphite with no barrier, in K", "methods_and_checks": ["Our own mean-field simulations of thermal ALD on one face of the film, every 25 °C from 50 to 650 °C, with rate constants from plane-wave DFT: rev-vdW-DF2's structures and vibrations, and each functional's single points. Doses are 10 Pa of the precursor for 2 s and 100 Pa of each co-reactant for 10 s. optB88-vdW is close kin to rev-vdW-DF2, and RPBE has no dispersion, which can give a molecule a false barrier to landing. The model has only the film's own surface and buries free carbon only where a quantity says so, so it can miss the decomposition that ends a real window. It assumes that by-products never return, so that an uphill cycle can run, that a dose of Si or B limits itself, and that just one layer of a compound film can react in a cycle, and mixes freely. It also assumes that H and a co-reactant's own species don't crowd the precursor's, though in DFT's layers they do. Many windows rest on that, so a note gives rev-vdW-DF2's value with shared crowding where it differs. Each cycle has its own list of steps, whose choice can change a carbon-bearing precursor's growth hundreds of times, and decide whether there is any. A full layer can jam, since a step's products need their whole size in it, which can give a false lack of growth. Growth can be very sensitive to those sizes: making one residue 7% smaller cut one cycle's a hundredfold, and giving fragments that differ only in H their own sizes, in place of one, moved some onsets by over 200 K, in several functionals alike. Growth counts as the film's where it's near its composition, the precursor doesn't go on depositing with its residues, and no one foreign solid stays favoured, with over one atom a nm² of its foreign elements on the face, through all the doses (in unlimited growth, the precursor's) of the last cycle, or of most of the last ones where they swing. One usually is after some dose, so a real film may be impure. Growth doesn't count as self-limited where a longer dose of the precursor, or of a co-reactant with Al or Zn, was found to raise the deposit steeply, to several layers. All four functionals put every checked deposition from a halide, a carbonyl or RuO4 too far uphill, by about half of its enthalpy's mean size, so a lack of growth, or etching, may be false even where they agree. This model missed our pass mark against published processes (70% of each outcome right, and temperatures within 50 K, better than guessing their median and 75% in order). So did an earlier version, whose cases guided its changes. It ran at its own doses, on flat faces, and is fitted to no case, but wasn't built blind to any. Growth counted, self-limited or not, at any temperature that the paper tried, unless one foreign solid stayed favoured. The figures are rev-vdW-DF2's. Its new cases are too few for a pass. Of 6 processes that grew the metal, it grew it in 3, but all of those are just old cases with one more dose. In 6 that grew an oxide or a nitride, it grew no metal, but nothing else either. For 7 precursors, its temperatures of decomposition were a mean 219 K from the published ones (42% of the absolute temperature; +162 K with its sign), or 120 K (23%; +40 K) if their carbon can become graphite, against 85 K for guessing their median. Many of the published ones are only upper bounds, and one is disputed. On the old cases, which are no test of the changes, it grew the metal in 19 of the 24 that did (RPBE in 4, and rev-vdW-DF2 in 2 if every adsorbate crowds every other), and wrongly in 3 of the 11 that didn't. It was off by 78 K (16%; +58 K) in 18 lowest reported temperatures of growth, against 47 K for guessing, and by 267 K (50%; +255 K) in 8 of decomposition, or 126 K (24%; +37 K) with graphite, against 86 K. Temperatures outside 50 to 650 °C count as those ends, and without graphite 9 of the 15 precursors didn't decompose below 650 °C. Most of the processes that grew the metal burn the ligands of Ru, Rh or Ir, and none confirms the model's growth from a chloride, or of a silicide or an aluminide. The model also missed our pass mark on published processes for Co, Cu, Ni, Pt, W and four nitrides, with no silicide or aluminide among them. They were listed beforehand, but the model was then changed after runs on closely related cycles, and a few weren't calculated. In rev-vdW-DF2 it grew the metal in 13 of 15 that did (7 if every adsorbate crowds every other, and 4 in RPBE), though two of those were only a Cu precursor's own decomposition. The count stayed at 13 until more of nitrogen's steps were added, which made it 14, but that came after these results had been seen, so the gain is no test. It grew the metal in just 2 of 12 more that had been set aside as poorer tests. It grew a conducting nitride in 2 of 10 that did, and only from 450 °C. Of 28 that gave an oxide, another nitride or nothing, it wrongly grew the conductor in 11 (4 with that crowding), and nothing in 14. With O₂ or O₃ as the only co-reactant, all 12 processes of Co, Cu, Ni and W really gave oxides, but it gave the metal in 7. It was off by a mean 122 K (23% of the absolute temperature; +89 K with its sign) in 11 lowest reported temperatures of growth, most of all on the nitrides, against 79 K for guessing their median. In 11 temperatures of decomposition, many only bounds and none on Cu or Ni, it was off by 264 K (51%; +264 K), or 135 K (26%; +84 K) with graphite, against 66 K. Those figures count as 650 °C the 2 that didn't grow below that, and the 7 that didn't decompose (1 with graphite)."], "members": [{"member": "RuAl(100)", "note": "With shared crowding, 698 K. Any metal from the precursor by itself grows at this compound face's rates, though it would soon cover the face, so such growth may be false. The precursor's carbon has no sink in the model's main runs, so any that stays shuts the face, and limits the growth by assumption. A lack of deposition by the precursor alone, or a window's upper end, is therefore no sign that it's stable. In the other limit, if its carbon can also become graphite with no barrier, which may be too easy, the precursor alone first goes on depositing at 400 °C in rev-vdW-DF2. Only bare C atoms and chains become graphite, so any other fragments can jam the face, and delay that by over 100 K.", "rev-vdW-DF2": 673.0, "r²SCAN+rVV10": 698.0, "optB88-vdW": 698.0, "RPBE": 823.0}, {"member": "RuAl(110)", "note": "With shared crowding, 448 K. The precursor's carbon has no sink in the model's main runs, so any that stays shuts the face, and limits the growth by assumption. A lack of deposition by the precursor alone, or a window's upper end, is therefore no sign that it's stable. In the other limit, if its carbon can also become graphite with no barrier, which may be too easy, the precursor alone first goes on depositing at 150 °C in rev-vdW-DF2. Only bare C atoms and chains become graphite, so any other fragments can jam the face, and delay that by over 100 K.", "rev-vdW-DF2": 423.0, "r²SCAN+rVV10": 423.0, "optB88-vdW": 423.0, "RPBE": 423.0}], "agreement": {"margin": 25.0, "all methods but RPBE": {"on_each_member's_sign": {"agree": 2, "disagree": 0}, "on_each_pair's_order": {"agree": 1, "disagree": 0}}, "all methods": {"on_each_member's_sign": {"agree": 2, "disagree": 0}, "on_each_pair's_order": {"agree": 1, "disagree": 0}}, "r²SCAN+rVV10 against rev-vdW-DF2": {"on_each_member's_sign": {"agree": 2, "disagree": 0}, "on_each_pair's_order": {"agree": 1, "disagree": 0}, "mean_difference": 12.5, "mean_absolute_difference_as_percent_of_the_mean_size": 2.3, "mean_absolute_difference_in_changes_between_members_as_percent_of_their_mean_size": 10.0}, "optB88-vdW against rev-vdW-DF2": {"on_each_member's_sign": {"agree": 2, "disagree": 0}, "on_each_pair's_order": {"agree": 1, "disagree": 0}, "mean_difference": 12.5, "mean_absolute_difference_as_percent_of_the_mean_size": 2.3, "mean_absolute_difference_in_changes_between_members_as_percent_of_their_mean_size": 10.0}, "RPBE against rev-vdW-DF2": {"on_each_member's_sign": {"agree": 2, "disagree": 0}, "on_each_pair's_order": {"agree": 1, "disagree": 0}, "mean_difference": 75.0, "mean_absolute_difference_as_percent_of_the_mean_size": 13.7, "mean_absolute_difference_in_changes_between_members_as_percent_of_their_mean_size": 60.0}}}, {"quantity": "the width of the film's window of self-limited growth up to 400 °C, in K (25 for each temperature in it)", "methods_and_checks": ["Our own mean-field simulations of thermal ALD on one face of the film, every 25 °C from 50 to 650 °C, with rate constants from plane-wave DFT: rev-vdW-DF2's structures and vibrations, and each functional's single points. Doses are 10 Pa of the precursor for 2 s and 100 Pa of each co-reactant for 10 s. optB88-vdW is close kin to rev-vdW-DF2, and RPBE has no dispersion, which can give a molecule a false barrier to landing. The model has only the film's own surface and buries free carbon only where a quantity says so, so it can miss the decomposition that ends a real window. It assumes that by-products never return, so that an uphill cycle can run, that a dose of Si or B limits itself, and that just one layer of a compound film can react in a cycle, and mixes freely. It also assumes that H and a co-reactant's own species don't crowd the precursor's, though in DFT's layers they do. Many windows rest on that, so a note gives rev-vdW-DF2's value with shared crowding where it differs. Each cycle has its own list of steps, whose choice can change a carbon-bearing precursor's growth hundreds of times, and decide whether there is any. A full layer can jam, since a step's products need their whole size in it, which can give a false lack of growth. Growth can be very sensitive to those sizes: making one residue 7% smaller cut one cycle's a hundredfold, and giving fragments that differ only in H their own sizes, in place of one, moved some onsets by over 200 K, in several functionals alike. Growth counts as the film's where it's near its composition, the precursor doesn't go on depositing with its residues, and no one foreign solid stays favoured, with over one atom a nm² of its foreign elements on the face, through all the doses (in unlimited growth, the precursor's) of the last cycle, or of most of the last ones where they swing. One usually is after some dose, so a real film may be impure. Growth doesn't count as self-limited where a longer dose of the precursor, or of a co-reactant with Al or Zn, was found to raise the deposit steeply, to several layers. All four functionals put every checked deposition from a halide, a carbonyl or RuO4 too far uphill, by about half of its enthalpy's mean size, so a lack of growth, or etching, may be false even where they agree. This model missed our pass mark against published processes (70% of each outcome right, and temperatures within 50 K, better than guessing their median and 75% in order). So did an earlier version, whose cases guided its changes. It ran at its own doses, on flat faces, and is fitted to no case, but wasn't built blind to any. Growth counted, self-limited or not, at any temperature that the paper tried, unless one foreign solid stayed favoured. The figures are rev-vdW-DF2's. Its new cases are too few for a pass. Of 6 processes that grew the metal, it grew it in 3, but all of those are just old cases with one more dose. In 6 that grew an oxide or a nitride, it grew no metal, but nothing else either. For 7 precursors, its temperatures of decomposition were a mean 219 K from the published ones (42% of the absolute temperature; +162 K with its sign), or 120 K (23%; +40 K) if their carbon can become graphite, against 85 K for guessing their median. Many of the published ones are only upper bounds, and one is disputed. On the old cases, which are no test of the changes, it grew the metal in 19 of the 24 that did (RPBE in 4, and rev-vdW-DF2 in 2 if every adsorbate crowds every other), and wrongly in 3 of the 11 that didn't. It was off by 78 K (16%; +58 K) in 18 lowest reported temperatures of growth, against 47 K for guessing, and by 267 K (50%; +255 K) in 8 of decomposition, or 126 K (24%; +37 K) with graphite, against 86 K. Temperatures outside 50 to 650 °C count as those ends, and without graphite 9 of the 15 precursors didn't decompose below 650 °C. Most of the processes that grew the metal burn the ligands of Ru, Rh or Ir, and none confirms the model's growth from a chloride, or of a silicide or an aluminide. The model also missed our pass mark on published processes for Co, Cu, Ni, Pt, W and four nitrides, with no silicide or aluminide among them. They were listed beforehand, but the model was then changed after runs on closely related cycles, and a few weren't calculated. In rev-vdW-DF2 it grew the metal in 13 of 15 that did (7 if every adsorbate crowds every other, and 4 in RPBE), though two of those were only a Cu precursor's own decomposition. The count stayed at 13 until more of nitrogen's steps were added, which made it 14, but that came after these results had been seen, so the gain is no test. It grew the metal in just 2 of 12 more that had been set aside as poorer tests. It grew a conducting nitride in 2 of 10 that did, and only from 450 °C. Of 28 that gave an oxide, another nitride or nothing, it wrongly grew the conductor in 11 (4 with that crowding), and nothing in 14. With O₂ or O₃ as the only co-reactant, all 12 processes of Co, Cu, Ni and W really gave oxides, but it gave the metal in 7. It was off by a mean 122 K (23% of the absolute temperature; +89 K with its sign) in 11 lowest reported temperatures of growth, most of all on the nitrides, against 79 K for guessing their median. In 11 temperatures of decomposition, many only bounds and none on Cu or Ni, it was off by 264 K (51%; +264 K), or 135 K (26%; +84 K) with graphite, against 66 K. Those figures count as 650 °C the 2 that didn't grow below that, and the 7 that didn't decompose (1 with graphite)."], "members": [{"member": "RuAl(100)", "note": "Any metal from the precursor by itself grows at this compound face's rates, though it would soon cover the face, so such growth may be false. The precursor's carbon has no sink in the model's main runs, so any that stays shuts the face, and limits the growth by assumption. A lack of deposition by the precursor alone, or a window's upper end, is therefore no sign that it's stable. In the other limit, if its carbon can also become graphite with no barrier, which may be too easy, the precursor alone first goes on depositing at 400 °C in rev-vdW-DF2. Only bare C atoms and chains become graphite, so any other fragments can jam the face, and delay that by over 100 K. No calculated solid limits how fast AlHCl2 can leave, so that volatility is assumed. Growth counts as self-limited at 425 °C in r²SCAN+rVV10, though it's unlimited at a lower temperature. Only thresholds tell the two apart, so it may still rise in step with the dose.", "rev-vdW-DF2": 0.0, "r²SCAN+rVV10": 0.0, "optB88-vdW": 0.0, "RPBE": 0.0}, {"member": "RuAl(110)", "note": "The precursor's carbon has no sink in the model's main runs, so any that stays shuts the face, and limits the growth by assumption. A lack of deposition by the precursor alone, or a window's upper end, is therefore no sign that it's stable. In the other limit, if its carbon can also become graphite with no barrier, which may be too easy, the precursor alone first goes on depositing at 150 °C in rev-vdW-DF2. Only bare C atoms and chains become graphite, so any other fragments can jam the face, and delay that by over 100 K.", "rev-vdW-DF2": 0.0, "r²SCAN+rVV10": 0.0, "optB88-vdW": 0.0, "RPBE": 0.0}], "agreement": {"margin": 25.0, "all methods but RPBE": {"on_each_member's_sign": {"agree": 0, "disagree": 0, "too_close_to_tell": 2}, "on_each_pair's_order": {"agree": 0, "disagree": 0, "too_close_to_tell": 1}}, "all methods": {"on_each_member's_sign": {"agree": 0, "disagree": 0, "too_close_to_tell": 2}, "on_each_pair's_order": {"agree": 0, "disagree": 0, "too_close_to_tell": 1}}, "r²SCAN+rVV10 against rev-vdW-DF2": {"on_each_member's_sign": {"agree": 0, "disagree": 0, "too_close_to_tell": 2}, "on_each_pair's_order": {"agree": 0, "disagree": 0, "too_close_to_tell": 1}, "mean_difference": 0.0, "mean_absolute_difference_as_percent_of_the_mean_size": null, "mean_absolute_difference_in_changes_between_members_as_percent_of_their_mean_size": null}, "optB88-vdW against rev-vdW-DF2": {"on_each_member's_sign": {"agree": 0, "disagree": 0, "too_close_to_tell": 2}, "on_each_pair's_order": {"agree": 0, "disagree": 0, "too_close_to_tell": 1}, "mean_difference": 0.0, "mean_absolute_difference_as_percent_of_the_mean_size": null, "mean_absolute_difference_in_changes_between_members_as_percent_of_their_mean_size": null}, "RPBE against rev-vdW-DF2": {"on_each_member's_sign": {"agree": 0, "disagree": 0, "too_close_to_tell": 2}, "on_each_pair's_order": {"agree": 0, "disagree": 0, "too_close_to_tell": 1}, "mean_difference": 0.0, "mean_absolute_difference_as_percent_of_the_mean_size": null, "mean_absolute_difference_in_changes_between_members_as_percent_of_their_mean_size": null}}}]}